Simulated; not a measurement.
{"series": "The wires of MoSi2 (C11b) along [110]", "what_changes": "the diameter, and with it the cross-section's shape and any surplus element", "about": "These values are gathered from the members' own records, and the series may have further members that aren't given here. A pair of members is compared in the methods that have both. The methods disagree on it if two put it in opposite orders, each by more than any stated margin, and it's otherwise too close to tell if one is within that margin. Signs are counted likewise. A percentage is null where the mean size is within the margin. Agreement between methods doesn't show that they're right.", "quantities": [{"quantity": "the ballistic conductance per area along [110], in 1/(fΩ m²)", "methods_and_checks": [{"for": ["0.47 nm, of Mo2Si4", "0.58 nm, of Mo3Si6", "0.82 nm, of Mo6Si12", "0.95 nm, of Mo8Si16"], "about": "Plane-wave DFT in VASP, for perfect, free-standing cuts through the crystal, relaxed in r²SCAN in their shortest repeat, and scaled to each other method's lattice. PBEsol+SOC has spin–orbit coupling. Sizes are nominal. The ballistic conductance counts the open channels at 300 K, and isn't a resistivity. It hasn't been checked against measurements."}, {"for": ["1.26 nm, of Mo14Si28", "1.65 nm, of Mo24Si48", "2.00 nm, of Mo36Si70"], "about": "Plane-wave DFT in VASP, for perfect, free-standing cuts through the crystal, relaxed in r²SCAN in their shortest repeat, and scaled to each other method's lattice. Sizes are nominal. The ballistic conductance counts the open channels at 300 K, and isn't a resistivity. It hasn't been checked against measurements."}], "members": [{"member": "0.47 nm, of Mo2Si4", "note": "An atom moved by 0.6 Å from the ideal cut, so this has partly rebuilt itself, and may no longer have the named faces or the crystal's packing. It has moments in r²SCAN, unlike the bulk in these runs. r²SCAN tends to overestimate a metal's moments, so they may be too large or spurious. The methods differ by over half on the largest moment, which is part of their spread. Its moments gain only 12 meV, on few k-points, and weren't checked on denser ones, which removed some such gains in other wires. In r²SCAN, PBEsol, RPBE and PBEsol+SOC the conductance changes by over half within 0.1 eV of the chemical potential, so a small error in the levels would move it much.", "r²SCAN": 0.348, "PBEsol": 0.575, "RPBE": 0.762, "PBEsol+SOC": 0.531}, {"member": "0.58 nm, of Mo3Si6", "note": "An atom moved by 0.9 Å from the ideal cut, so this has partly rebuilt itself, and may no longer have the named faces or the crystal's packing. In r²SCAN, PBEsol, RPBE and PBEsol+SOC it has a gap, so only thermal carriers conduct, and their number is very unsure, as these functionals usually underestimate gaps. The work function is then counted from within that gap.", "r²SCAN": 0.0075, "PBEsol": 0.0177, "RPBE": 0.0147, "PBEsol+SOC": 0.0217}, {"member": "0.82 nm, of Mo6Si12", "note": "It has moments in r²SCAN, unlike the bulk in these runs. r²SCAN tends to overestimate a metal's moments, so they may be too large or spurious. The methods differ by over half on the largest moment, which is part of their spread. Its moments gain only 8 meV, on few k-points, and weren't checked on denser ones, which removed some such gains in other wires.", "r²SCAN": 0.637, "PBEsol": 0.866, "RPBE": 0.843, "PBEsol+SOC": 0.729}, {"member": "0.95 nm, of Mo8Si16", "note": "An atom moved by 1.1 Å from the ideal cut, so this has partly rebuilt itself, and may no longer have the named faces or the crystal's packing. It has moments in r²SCAN, unlike the bulk in these runs. r²SCAN tends to overestimate a metal's moments, so they may be too large or spurious. The methods differ by over half on the largest moment, which is part of their spread. In r²SCAN two starts ended in different states of the spins, and this is the lowest that we found.", "r²SCAN": 0.393, "PBEsol": 0.42, "RPBE": 0.417, "PBEsol+SOC": 0.41}, {"member": "1.26 nm, of Mo14Si28", "note": "It has moments in r²SCAN, unlike the bulk in these runs. r²SCAN tends to overestimate a metal's moments, so they may be too large or spurious. The methods differ by over half on the largest moment, which is part of their spread. Its moments gain only 22 meV, on few k-points, and weren't checked on denser ones, which removed some such gains in other wires.", "r²SCAN": 0.184, "PBEsol": 0.255, "RPBE": 0.189}, {"member": "1.65 nm, of Mo24Si48", "r²SCAN": 0.171, "PBEsol": 0.17, "RPBE": 0.159}, {"member": "2.00 nm, of Mo36Si70", "note": "It has moments in r²SCAN, unlike the bulk in these runs. r²SCAN tends to overestimate a metal's moments, so they may be too large or spurious. The methods differ by over half on the largest moment, which is part of their spread. Its moments gain only 8 meV, on few k-points, and weren't checked on denser ones, which removed some such gains in other wires. ", "r²SCAN": 0.206, "PBEsol": 0.228, "RPBE": 0.215}], "agreement": {"margin": 0.003, "all methods": {"on_each_member's_sign": {"agree": 7, "disagree": 0}, "on_each_pair's_order": {"agree": 19, "disagree": 2}}, "PBEsol against r²SCAN": {"on_each_member's_sign": {"agree": 7, "disagree": 0}, "on_each_pair's_order": {"agree": 19, "disagree": 2}, "mean_difference": 0.0836, "mean_absolute_difference_as_percent_of_the_mean_size": 30.2, "mean_absolute_difference_in_changes_between_members_as_percent_of_their_mean_size": 47.0}, "RPBE against r²SCAN": {"on_each_member's_sign": {"agree": 7, "disagree": 0}, "on_each_pair's_order": {"agree": 20, "disagree": 1}, "mean_difference": 0.0933, "mean_absolute_difference_as_percent_of_the_mean_size": 34.8, "mean_absolute_difference_in_changes_between_members_as_percent_of_their_mean_size": 68.0}, "PBEsol+SOC against r²SCAN": {"on_each_member's_sign": {"agree": 4, "disagree": 0}, "on_each_pair's_order": {"agree": 5, "disagree": 1}, "mean_difference": 0.0765, "mean_absolute_difference_as_percent_of_the_mean_size": 22.1, "mean_absolute_difference_in_changes_between_members_as_percent_of_their_mean_size": 30.1}}}, {"quantity": "the excess energy over the bulk and any surplus element, for the nominal surface, in J/m²", "methods_and_checks": [{"for": ["0.47 nm, of Mo2Si4", "0.58 nm, of Mo3Si6", "0.82 nm, of Mo6Si12", "0.95 nm, of Mo8Si16"], "about": "Plane-wave DFT in VASP, for perfect, free-standing cuts through the crystal, relaxed in r²SCAN in their shortest repeat, and scaled to each other method's lattice. PBEsol+SOC has spin–orbit coupling. Sizes are nominal. The ballistic conductance counts the open channels at 300 K, and isn't a resistivity. It hasn't been checked against measurements."}, {"for": ["1.26 nm, of Mo14Si28", "1.65 nm, of Mo24Si48", "2.00 nm, of Mo36Si70"], "about": "Plane-wave DFT in VASP, for perfect, free-standing cuts through the crystal, relaxed in r²SCAN in their shortest repeat, and scaled to each other method's lattice. Sizes are nominal. The ballistic conductance counts the open channels at 300 K, and isn't a resistivity. It hasn't been checked against measurements."}], "members": [{"member": "0.47 nm, of Mo2Si4", "note": "An atom moved by 0.6 Å from the ideal cut, so this has partly rebuilt itself, and may no longer have the named faces or the crystal's packing. It has moments in r²SCAN, unlike the bulk in these runs. r²SCAN tends to overestimate a metal's moments, so they may be too large or spurious. The methods differ by over half on the largest moment, which is part of their spread. Its moments gain only 12 meV, on few k-points, and weren't checked on denser ones, which removed some such gains in other wires. In r²SCAN, PBEsol, RPBE and PBEsol+SOC the conductance changes by over half within 0.1 eV of the chemical potential, so a small error in the levels would move it much.", "r²SCAN": 2.17, "PBEsol": 2.38, "RPBE": 1.86}, {"member": "0.58 nm, of Mo3Si6", "note": "An atom moved by 0.9 Å from the ideal cut, so this has partly rebuilt itself, and may no longer have the named faces or the crystal's packing. In r²SCAN, PBEsol, RPBE and PBEsol+SOC it has a gap, so only thermal carriers conduct, and their number is very unsure, as these functionals usually underestimate gaps. The work function is then counted from within that gap.", "r²SCAN": 2.4, "PBEsol": 2.62, "RPBE": 2.08}, {"member": "0.82 nm, of Mo6Si12", "note": "It has moments in r²SCAN, unlike the bulk in these runs. r²SCAN tends to overestimate a metal's moments, so they may be too large or spurious. The methods differ by over half on the largest moment, which is part of their spread. Its moments gain only 8 meV, on few k-points, and weren't checked on denser ones, which removed some such gains in other wires.", "r²SCAN": 2.13, "PBEsol": 2.37, "RPBE": 1.85}, {"member": "0.95 nm, of Mo8Si16", "note": "An atom moved by 1.1 Å from the ideal cut, so this has partly rebuilt itself, and may no longer have the named faces or the crystal's packing. It has moments in r²SCAN, unlike the bulk in these runs. r²SCAN tends to overestimate a metal's moments, so they may be too large or spurious. The methods differ by over half on the largest moment, which is part of their spread. In r²SCAN two starts ended in different states of the spins, and this is the lowest that we found.", "r²SCAN": 2.4, "PBEsol": 2.63, "RPBE": 2.09}, {"member": "1.26 nm, of Mo14Si28", "note": "It has moments in r²SCAN, unlike the bulk in these runs. r²SCAN tends to overestimate a metal's moments, so they may be too large or spurious. The methods differ by over half on the largest moment, which is part of their spread. Its moments gain only 22 meV, on few k-points, and weren't checked on denser ones, which removed some such gains in other wires.", "r²SCAN": 2.44, "PBEsol": 2.65, "RPBE": 2.13}, {"member": "1.65 nm, of Mo24Si48", "r²SCAN": 2.45, "PBEsol": 2.65, "RPBE": 2.14}, {"member": "2.00 nm, of Mo36Si70", "note": "It has moments in r²SCAN, unlike the bulk in these runs. r²SCAN tends to overestimate a metal's moments, so they may be too large or spurious. The methods differ by over half on the largest moment, which is part of their spread. Its moments gain only 8 meV, on few k-points, and weren't checked on denser ones, which removed some such gains in other wires. ", "r²SCAN": 2.45, "PBEsol": 2.65, "RPBE": 2.14}], "agreement": {"margin": 0.03, "all methods": {"on_each_member's_sign": {"agree": 7, "disagree": 0}, "on_each_pair's_order": {"agree": 10, "disagree": 0, "too_close_to_tell": 11}}, "PBEsol against r²SCAN": {"on_each_member's_sign": {"agree": 7, "disagree": 0}, "on_each_pair's_order": {"agree": 10, "disagree": 0, "too_close_to_tell": 11}, "mean_difference": 0.216, "mean_absolute_difference_as_percent_of_the_mean_size": 9.2, "mean_absolute_difference_in_changes_between_members_as_percent_of_their_mean_size": 12.2}, "RPBE against r²SCAN": {"on_each_member's_sign": {"agree": 7, "disagree": 0}, "on_each_pair's_order": {"agree": 16, "disagree": 0, "too_close_to_tell": 5}, "mean_difference": -0.307, "mean_absolute_difference_as_percent_of_the_mean_size": 13.1, "mean_absolute_difference_in_changes_between_members_as_percent_of_their_mean_size": 7.7}}}]}